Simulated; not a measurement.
{"formula": "Sc5GeBi2", "space_group": "Pnma", "property": "magnetic ground state among collinear orders", "method": {"name": "r²SCAN", "program": "dft", "known_error": "On metals with no moment on V to Ni or in an f shell in our tests, it told rightly whether a magnet has a net moment or is an antiferromagnet in 4 of 7, gave moments to 7 of 18 that have no magnetic order, and made weak magnets' moments several times too large. Its competing phases and elements may have used any of our builds. Put on one zero, their energies agreed within 0.13 meV per atom in nine of ten, but about one magnetic run in fifty ended in another state."}, "notes": ["The moments are spins alone, and a site's is that within a sphere whose radius is about 0.4 of its atom's shortest bond.", "A label such as Sc1 counts that element's sites, in the structure's order.", "The values with spin–orbit coupling rest on a further run, with no atom moved and the spins started along c. All the others leave it out.", "The polarisation is averaged over about 0.1 eV."], "caution": "Some of these results are doubtful; see the notes after them.", "values": {"magnetic_order": "ferromagnetic", "kind_of_order_is_decided_in_this_method": false, "net_moment_μB_per_formula_unit": 1.72, "magnetisation_T": 0.11, "site_moments_μB": {"Sc1": 0.23, "Sc2": 0.26, "Sc3": 0.07, "Sc4": 0.23, "Ge": -0.05}, "spin_polarisation_at_fermi_level_percent": 0, "with_spin_orbit": {"sizes_of_spin_moments_μB": {"Sc": {"from": 0.07, "to": 0.27}}, "net_spin_moment_μB_per_formula_unit": 1.75}, "without_it_on_the_same_k_points": {"sizes_of_spin_moments_μB": {"Sc": {"from": 0.07, "to": 0.26}}, "net_spin_moment_μB_per_formula_unit": 1.72}, "list_of_orders": [{"order": "parallel spins", "energy_meV_per_magnetic_atom": 0}, {"order": "spins opposed in all of the Sc1–Sc2 pairs at 3.39 Å, all of the Sc2–Sc4 pairs at 3.85 Å, none of the Sc1–Sc1 pairs at 4.39 Å and all of the Sc2–Sc2 pairs at 5.77 Å (0.2 μB on only half of the Sc)", "energy_meV_per_magnetic_atom": 4.4}, {"order": "parallel spins on Sc1, Sc2 and Sc4 with the smaller Sc1, the smaller Sc2 and the smaller Sc4 opposed (0.2 μB on only 44% of the Sc)", "energy_meV_per_magnetic_atom": 5.1}]}, "structure": {"cell": {"a": 11.265, "b": 8.709, "c": 7.564}, "sites": [["Sc", "4c", 0.003, 0.25, 0.037], ["Sc", "4c", 0.2154, 0.25, 0.333], ["Sc", "4c", 0.2917, 0.25, 0.859], ["Sc", "8d", 0.0615, 0.0579, 0.6817], ["Ge", "4c", 0.4753, 0.25, 0.0927], ["Bi", "8d", 0.1742, 0.5107, 0.0681]], "relaxed_in": "r²SCAN", "starting_structure": "a guess, made by putting other elements into another crystal's structure, and relaxing or resizing it with learned potentials"}, "ground_state": {"method": "r²SCAN", "program": "dft", "energy_above_hull_meV_per_atom": 0}, "notes_on_the_results": {"notes": ["By their coarse meshes of k-points, the list's energies can be several meV off.", "The magnetic order is undecided, since the lowest states are too close to rank with confidence. One of them has opposed spins and no net moment, and the values are for another. DFT often gives a metal weak moments that the real one lacks, so this one's may not be real.", "This is the lowest state found from 86 collinear starts. The list's distances and energies, per magnetic atom, are from rougher runs with fewer k-points, on the structure relaxed from parallel spins. With the two compared states relaxed and with the full k-points, the best other state lies 3.7 meV per magnetic atom higher. The list leaves out further states, from +6.0 up. The atoms that count as magnetic here are 4/5 of the Sc."]}}